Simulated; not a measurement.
{"formula": "K2ZrH6", "space_group": "Ama2", "property": "band gap", "method": {"name": "HSE06, without phonons or spin–orbit coupling, but for the values that name the coupling", "program": "dft", "known_error": "In our tests on crystals other than halides to which it gave 4 to 6 eV, HSE06 missed 14 measured band gaps by 0.4 eV on average, nearly always too narrow, and 28 edges of absorption by as much, either way."}, "notes": ["Coordinates of k are in the reciprocal axes of the conventional cell."], "caution": "The crystal's structure or ground state is in some doubt; see the notes after the results.", "structure": {"cell": {"a": 6.399, "b": 11.488, "c": 6.448}, "sites": [["K", "8c", 0.0034, 0.163, 0], ["Zr", "4b", 0.25, 0.4611, 0.0308], ["H", "4a", 0, 0, 0.3154], ["H", "4b", 0.25, 0.3155, 0.1827], ["H", "4b", 0.25, 0.3284, 0.8329], ["H", "4b", 0.25, 0.4866, 0.3325], ["H", "8c", 0.0518, 0.0941, 0.5938]], "relaxed_in": "r²SCAN", "starting_structure": "a guess, made by putting other elements into another crystal's structure, and relaxing or resizing it with learned potentials"}, "values": {"band_gap_eV": 4.26, "gap_type": "indirect", "valence_top_at": "zone-boundary point k = (0, 1, 0)", "conduction_bottom_at": "zone-boundary point k = (0, 0.5, 0.5)", "least_direct_gap_eV": 4.32, "least_direct_gap_at": "zone-boundary point k = (0, 1, 0)", "band_gap_with_spin_orbit_eV": 4.25}, "ground_state": {"method": "r²SCAN", "program": "dft", "energy_above_hull_meV_per_atom": 9, "band_gap_eV": 3.62, "magnetic_order": "none"}, "notes_on_the_results": {"notes": ["The gap with spin–orbit coupling is HSE06's, less the 0.01 eV that the coupling takes from the gap in r²SCAN on this structure.", "The remaining notes are on the crystal's structure and ground state.", "The crystal's relaxation began in space group Cc with 18 atoms in the primitive cell, and ended within 0.03 Å of the higher symmetry of space group Ama2.", "The crystal lies 9 meV per atom above another structure of this formula, one from our own calculations in space group P-62m."]}, "run_times": {"this_property": ["HSE06 single point with band energies (18 atoms, 3×3×3 k-mesh, bands at 5 k-points): 28 s on 16 vCPUs (Intel Xeon).", "r²SCAN+SOC single point with band energies (18 atoms, 36 k-points, with a search for the band edges over many further k-points): 37 s on 16 vCPUs (Intel Xeon).", "Together these used 17 vCPU-minutes.", "Of these, the runs added for a study of the band edges with spin–orbit coupling (methods run: r²SCAN+SOC) used 9.9 vCPU-minutes.", "A calculation may also rest on runs that weren't added for it."]}}